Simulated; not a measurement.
{"formula": "Ba2YGaO5", "space_group": "P2_1/c", "property": "orbital make-up of the electronic states", "method": {"name": "r²SCAN, with Löwdin's projections of the states", "program": "our DFT code", "known_error": "In our tests on 61 crystals, our DFT code and VASP agreed within 0.05 eV on a centre and 1 point on a share nine times in ten, but another choice of orbitals often changes a share by 10 to 60% of itself, and typically moves a centre by 0.1 eV, or by 0.3 for an early metal's d and 0.7 for a metal's p."}, "notes": ["Our DFT code projects the states on free atoms' orbitals, made orthogonal by Löwdin's method, and our own script averages over energy, so counts and shares are approximate.", "A shell's centre is the mean energy of the middle 80% of its filled states, over all its element's atoms, and its marks are the means around their 10% and 90% points. Its count includes its share of the bonds, so a formally empty shell has one too.", "What a shell has below the lowest energy that is counted, as in the 2s bands of N, O and F, is left out, so its count can be short.", "Energies are from the valence-band top, and states are counted down to −12 eV, or −17 for Ba 5p and Ga 4s. A shell may have gaps between its marks, so its centre is a mean and needn't be a level. Weight in a distant band can pull a mark far out, and the centre too.", "The shares of the highest filled and the lowest empty state are means over any states that are degenerate with them. Those within 0.3 eV can differ, since a flatter band nearby can outweigh that state.", "The empty d shell of Ba is projected on for the shares, and not for the counts.", "The d shells of Ba and Y are wide enough to take in part of the neighbours' states, so their weight in the filled states can be too high.", "These states are calculated without spin–orbit coupling, which would split Ba 5p.", "The remaining notes are on the crystal's structure and ground state.", "The gap in r²SCAN is typically 20 to 30% too narrow, by our tests."], "caution": "Some of these results are doubtful; see the notes after them.", "structure": {"cell": {"a": 7.773, "b": 6.072, "c": 14.604, "beta": 120.36}, "sites": [["Ba", "4e", 0.1148, 0.2422, 0.1198], ["Ba", "4e", 0.3664, 0.7395, 0.349], ["Y", "4e", 0.1375, 0.2487, 0.3713], ["Ga", "4e", 0.3398, 0.7371, 0.083], ["O", "4e", 0.0252, 0.5461, 0.7727], ["O", "4e", 0.1639, 0.7348, 0.633], ["O", "4e", 0.2561, 0.5456, 0.479], ["O", "4e", 0.2868, 0.0382, 0.5192], ["O", "4e", 0.3905, 0.2351, 0.8246]], "relaxed_in": "r²SCAN", "starting_structure": "a guess, made by putting other elements into another crystal's structure, and relaxing or resizing it with learned potentials"}, "values": {"filled_shells": {"Ba 5p": {"electrons_per_atom": 5.9, "centre_eV": -10.59, "lower_mark_eV": -10.9, "upper_mark_eV": -9.9}, "Y 4d": {"electrons_per_atom": 1.3, "centre_eV": -1.78, "lower_mark_eV": -5.1, "upper_mark_eV": -0.8}, "Ga 4s": {"electrons_per_atom": 0.5, "centre_eV": -4.71, "lower_mark_eV": -6.8, "upper_mark_eV": -4.6}, "Ga 4p": {"electrons_per_atom": 0.9, "centre_eV": -2.58, "lower_mark_eV": -4.5, "upper_mark_eV": -1.8}, "O 2p": {"electrons_per_atom": 5.1, "centre_eV": -1.25, "lower_mark_eV": -3.2, "upper_mark_eV": -0.3}}, "shares_within_0.3_eV_of_the_valence_band_top_percent": {"O 2p": 92, "Ba 5d": 3, "Y 4d": 1, "the rest": 4}, "shares_within_0.3_eV_of_the_conduction_band_bottom_percent": {"Ba 5d": 18, "O 2p": 10, "Ga 4p": 4, "Ga 4s": 3, "Y 4d": 3, "the rest": 62}, "shares_of_the_highest_filled_state_percent": {"O 2p": 94, "Ba 5d": 1, "the rest": 4}, "shares_of_the_lowest_empty_state_percent": {"Ba 5d": 14, "O 2p": 7, "Ga 4p": 3, "Ga 4s": 3, "Y 4d": 2, "the rest": 70}}, "ground_state": {"method": "r²SCAN", "program": "our DFT code", "energy_above_hull_meV_per_atom": 0, "magnetic_order": "none"}, "notes_on_the_results": {"notes": ["The highest energy at which Ba 5p holds most of the states is −10.24 eV, and the next band begins 5.35 eV above that.", "The rest of the states lies in shells that aren't named, such as most elements' outer s, or in no orbital, as between the atoms. At the conduction-band bottom it is so large that the named shells are a poor description. Most metals' empty p shells aren't projected on, so their neighbours' counts and shares take in part of that weight."]}, "run_times": {"this_property": ["Our DFT code, r²SCAN single point with density of states, 2 runs (36 atoms, 48 k-points, 315-point k-mesh for the density of states): 1.8 to 2.1 min each on 16 vCPUs (AMD EPYC).", "Of these, the runs added for the analysis of the shells (methods run: r²SCAN) used 29 vCPU-minutes.", "Of these, the runs added for the analysis of the band edges (methods run: r²SCAN) used 34 vCPU-minutes.", "A calculation may also rest on runs that weren't added for it."]}}